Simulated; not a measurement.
{"film": "amorphous In–Ga–Zn oxide (In:Ga:Zn = 1:3:6)", "defect": "one H in an oxygen vacancy", "series": "Single H atoms in oxygen vacancies in amorphous In–Ga–Zn oxide (In:Ga:Zn = 1:3:6), from site to site", "method": "Plane-wave PAW DFT in our DFT code, at the one k-point (¼, ¼, ¼) and at the film's own fixed lattice. r²SCAN found the structures, with the middle of a smooth cutoff at 330 eV in the searches and then at 540 eV. HSE06, DD-PBE0 and HISS are single points at those structures, at 510 eV. DD-PBE0 has 1/ε∞ = 0.288 of exact exchange, by the film's calculated ε∞, and HISS is a double range-separated hybrid. An even number of electrons was relaxed without spin, and then tested for a lower magnetic state in r²SCAN, but in the hybrids only at saddles with a narrow gap. \"HSE06, relaxed\" is no single point, but has each structure converged again in HSE06. At each charge DFT relaxed starting structures about the site, and for a full shell that stayed there a learned potential proposed more. The lowest form at the site was taken, which needn't be the lowest in the cell. Where hops were searched, it then settled, step by step, into any lower minimum that it reaches with its electrons kept, either over less than 0.2 eV or, if that minimum is no hop away, by a way no higher than its lowest hop. Values are for the settled form unless they say otherwise. Only forms with the H on metal were searched, and a hydroxyl beside trapped electrons may lie lower. Further electrons count as the defect's if a metal within 4.2 Å of the H has a good share of them, so their trap may be a new bond beside it. Some starts at −1 moved metals or an O by 1 to 3 Å to make room for one, and how fast such a form arises is unknown. The learned potential followed up only the first round of those starts, and only where that gave a new or lower form. A hop moves an O or H by over 1.5 Å to another site, or changes what an H is bonded to. It keeps any trapped electrons at every minimum and saddle on its way, and in r²SCAN has a barrier back of at least 0.15 eV. Its barrier is r²SCAN's highest saddle over the start, with no zero-point energy or correction for images. Where it has several, those within 0.1 eV of that one were tested too, and some lower ones, as where its prefactor is large. Its rate adds the waiting time over any of them that lengthens the wait by a quarter or more in some method. An untested one may still be the slowest. A rate is along that one way, and counts no time in any minimum but the start. A hop's end may fall further. A single hop may be undone, so these aren't the activation energies of diffusion. Climbing-image nudged elastic bands (NEBs) ran towards the likeliest neighbouring minima. A saddle was sought at each hump, and any that converged was relaxed down both sides, until saddles, or NEBs with no hump, joined the two ends, or a few rounds had run. The lowest hops found are given, with each sort of end in turn. Rates are from harmonic transition-state theory with quantum modes and no thermal expansion, times Skodje and Truhlar's tunnelling factor for a parabolic barrier. A prefactor is one saddle's rate divided by exp(−barrier/kT), so it includes the zero-point energy, which the barrier leaves out. Every method's rate has r²SCAN's prefactor, in which any other mode within 15 cm⁻¹ of zero counts as 15. The modes are the whole cell's, at the lower cutoff. Structures and charges are r²SCAN's. In, Ga and Zn count as bonded to O within 2.65, 2.35 and 2.5 Å, and to H within 2.45, 2.2 and 2.25. A bond to O is broken or made if it passes that by 0.15 Å on both sides. Coordinates are in Å from the O, the vacant site, the H or the middle of two H.", "film's_making": "The film is modelled by 8 cubic, periodic and stoichiometric cells of 154 atoms, with no surface and no hydrogen of their own. A learned potential cooled each from a melt, at 10 K/ps from 1,900 to 700 K, at no pressure. r²SCAN relaxed the cells to zero pressure, though a cube keeps a shear stress of about 1 GPa, and aged them: it put a vacancy (neutral, and +2) or a proton at each O, or a hydride beside each metal atom, relaxed, undid that and relaxed again, and kept any form that was over 0.04 eV lower with no O–O or metal–metal bond. A wider search can still find lower ones. A sputtered or ALD film isn't made so, and its structure may differ.", "known_errors": "At 34 sites r²SCAN's search was repeated with twice the effort and another seed. Of their 50 lowest barriers, 37 stayed within 0.05 eV. The rest moved by a median of 24%, and three several-fold, mostly as the defect began in another form. At the full cutoff and with opposite finite differences, 12 hops' r²SCAN prefactors moved by 0.08 of a decade (root mean square; 20%), but the harmonic approximation itself wasn't tested. Converged again in cells eight times as large, in r²SCAN at the lower cutoff, 61 barriers moved by 0.10 eV (root mean square; 12% of their mean), and most where the defect rearranges the film widely. Nine more had saddles whose filled level lay over r²SCAN's conduction edge or within 0.3 eV of it, and at least four of those ionised. Even with their electrons kept at the defect, the nine fell by 25% on average (17% in HSE06 at those structures), and two by over 75%. At the same structures, 31 r²SCAN barriers differed in VASP by 0.05 eV (root mean square; 6%). Against the RPA at the same structures, 36 barriers of defects with H were on average 12% lower in r²SCAN, and 7 to 8% in HSE06 and DD-PBE0, while HISS's scattered by 12%. For 24 of bare vacancies, the root mean square difference was 5% in HSE06 and DD-PBE0, 10% in r²SCAN and 14% in HISS.", "lab_check": "We found no measured barrier or rate that is known to be this defect's, so these values are unchecked. Models of films' anneals and transistors' drift that were built on like calculations have missed their tests against measurements.", "cell": {"atoms": "In7 Ga21 Zn42 O84", "side_Å": 12.47, "film's_density_g/cm³": 5.44}, "site": "cell 4, site 91 (In2GaZn), an O that was chosen at random, apart from its cell's others", "charges": [{"charge": "+1", "start": {"vacant_O_site_in_the_perfect_film": {"its_metals_(and_how_many_O_each_has)": "Ga at 1.95 Å (5 O), Zn at 2.05 Å (4 O), In at 2.08 Å (6 O), In at 2.24 Å (6 O)", "Bader_charge_e": -1.28, "electron's_potential_energy_over_the_mean_at_O_eV": 0.03}, "hydrogen_is": "H on metal", "hydrogen": [{"nearest_O_Å": 2.494, "its_metals": "In at 2.04 Å (5 O), In at 2.05 Å (5 O)", "Bader_charge_e": -0.49}]}, "search": "79 relaxations at neighbouring places, 34 NEBs and 45 saddles", "ionising": "It can give electrons to the conduction band, as it becomes a hydroxyl. In r²SCAN the lowest such way found has its top 0.69 eV over the start. That is only an upper bound, and has no rate, since the band lies well over its true edge at this k-point.", "hops": [{"hop": "from H on metal to a hydroxyl", "saddles_on_the_way": 3, "H_moves_Å": [2.4], "film's_change": {"furthest_move": "Zn by 0.97 Å", "move_over_0.5_Å": "1 Zn and 2 O", "bonds_broken": "2 Zn–O", "bonds_made": "1 Ga–O and 2 Zn–O"}, "saddle": {"its_unstable_mode_moves_most": "H", "hydrogen": [{"nearest_O_Å": 1.405, "next_O_Å": 2.53, "between_those_O_Å": 2.88, "nearest_O's_metals": "Zn at 2.04 Å (4 O), In at 2.15 Å (5 O), In at 2.19 Å (5 O)", "its_metals": "In at 1.97 Å (3 O)", "Bader_charge_e": 0.06}], "atoms_within_3.5_Å_of_the_moving_H_xyz": "H 0.00 0.00 0.00; O 1.08 0.55 0.71; In -1.53 -0.27 -1.21; O -0.52 2.29 -0.93; In 1.51 1.81 -0.98; Zn -1.38 0.13 2.38; O -0.54 -2.80 -0.61; Zn 0.78 2.06 2.06; O -2.44 -1.17 1.39; In 2.91 -0.65 0.68; Zn 1.29 -2.56 -1.11; O -2.16 1.81 1.72; In -1.03 -2.74 1.55; O -0.89 0.08 -3.33", "imaginary_wavenumber_cm⁻¹": 1227}, "end": {"hydrogen_is": "a hydroxyl", "hydrogen": [{"nearest_O_Å": 0.987, "next_O_Å": 2.62, "between_those_O_Å": 2.89, "nearest_O's_metals": "Zn at 2.08 Å (4 O), In at 2.21 Å (5 O), In at 2.27 Å (5 O)", "Bader_charge_e": 0.51}], "trapped_electrons": {"of_the_highest_filled_level": "In with 3 O has 21% (and gains 0.67 e)"}}, "end_over_the_start_eV": {"r²SCAN": 0.05, "HSE06": 0.1, "DD-PBE0": 0.2, "HISS": 0.46, "HSE06, relaxed": 0.06}, "barrier_eV": {"r²SCAN": 0.58, "HSE06": 0.61, "DD-PBE0": 0.66, "HISS": 0.84, "HSE06, relaxed": 0.63}, "barrier's_range_across_methods": {"eV": 0.27, "percent_of_their_mean": 40}, "repeats": [{"method": "Exact exchange with RPA correlation in our DFT code, on r²SCAN's orbitals, with a screening cutoff of 200 eV and at the same k-point and structures. The program warns of so coarse a mesh, but in one InGaZnO₄ cell a 2×2×2 one moved a level and two barriers by under 0.01 eV (about 1% of a barrier).", "barrier_eV": 0.66}], "zero-point_change_eV": -0.09, "rates": {"100 °C": {"prefactor_THz": 440.0, "log10_of_the_rate_per_second": {"r²SCAN": 6.8, "HSE06": 6.4, "DD-PBE0": 5.7, "HISS": 3.3, "HSE06, relaxed": 6.2}, "range_in_decades": 3.6, "H's_rate_over_D's": 3.2}, "250 °C": {"prefactor_THz": 160.0, "log10_of_the_rate_per_second": {"r²SCAN": 8.6, "HSE06": 8.3, "DD-PBE0": 7.8, "HISS": 6.1, "HSE06, relaxed": 8.1}, "range_in_decades": 2.6, "H's_rate_over_D's": 2.0}, "400 °C": {"prefactor_THz": 110.0, "log10_of_the_rate_per_second": {"r²SCAN": 9.7, "HSE06": 9.5, "DD-PBE0": 9.1, "HISS": 7.7, "HSE06, relaxed": 9.3}, "range_in_decades": 2.0, "H's_rate_over_D's": 1.7}}, "notes": ["At the end, in r²SCAN, the highest filled level lies over the conduction edge or within 0.3 eV of it, so in a larger cell the band may take its electrons."]}, {"hop": "from H on metal to a hydroxyl", "saddles_on_the_way": 3, "H_moves_Å": [3.14], "film's_change": {"furthest_move": "Zn by 1.01 Å", "move_over_0.5_Å": "1 Zn and 1 O", "bonds_broken": "1 In–O and 2 Zn–O", "bonds_made": "1 Zn–O"}, "saddle": {"its_unstable_mode_moves_most": "H", "hydrogen": [{"nearest_O_Å": 1.408, "next_O_Å": 2.77, "between_those_O_Å": 2.98, "nearest_O's_metals": "Zn at 1.94 Å (4 O), Zn at 2.20 Å (5 O), Ga at 2.21 Å (5 O), In at 2.21 Å (5 O)", "its_metals": "In at 1.79 Å (4 O)", "Bader_charge_e": 0.04}], "atoms_within_3.5_Å_of_the_moving_H_xyz": "H 0.00 0.00 0.00; O 0.16 -1.39 0.15; In -0.90 1.41 -0.64; Zn 2.01 -1.29 -0.42; In -0.38 -1.40 2.29; O -2.04 -0.68 -1.75; Zn -0.63 -2.01 -1.81; O -1.79 0.17 2.22; O -0.28 1.46 -2.75; O 1.89 2.00 1.53; O 2.47 -0.44 -2.10; Ga 1.13 0.38 -3.19; Zn -0.73 1.53 3.03; O 0.03 3.49 -0.28", "imaginary_wavenumber_cm⁻¹": 921}, "end": {"hydrogen_is": "a hydroxyl", "hydrogen": [{"nearest_O_Å": 0.985, "next_O_Å": 1.82, "between_those_O_Å": 2.75, "nearest_O's_metals": "Zn at 1.96 Å (4 O), In at 2.17 Å (5 O), Ga at 2.32 Å (5 O)", "Bader_charge_e": 0.6}], "trapped_electrons": {"of_the_highest_filled_level": "In with 3 O has 30% (and gains 0.89 e)"}}, "end_over_the_start_eV": {"r²SCAN": 0.09, "HSE06": 0.01, "DD-PBE0": 0.05, "HISS": 0.18, "HSE06, relaxed": 0.02}, "barrier_eV": {"r²SCAN": 0.66, "HSE06": 0.66, "DD-PBE0": 0.69, "HISS": 0.77, "HSE06, relaxed": 0.68}, "barrier's_range_across_methods": {"eV": 0.11, "percent_of_their_mean": 17}, "zero-point_change_eV": -0.04, "rates": {"100 °C": {"prefactor_THz": 35.0, "log10_of_the_rate_per_second": {"r²SCAN": 4.7, "HSE06": 4.6, "DD-PBE0": 4.3, "HISS": 3.1, "HSE06, relaxed": 4.3}, "range_in_decades": 1.6, "H's_rate_over_D's": 2.0}, "250 °C": {"prefactor_THz": 22.0, "log10_of_the_rate_per_second": {"r²SCAN": 7.0, "HSE06": 7.0, "DD-PBE0": 6.7, "HISS": 5.9, "HSE06, relaxed": 6.8}, "range_in_decades": 1.1, "H's_rate_over_D's": 1.6}, "400 °C": {"prefactor_THz": 18.0, "log10_of_the_rate_per_second": {"r²SCAN": 8.4, "HSE06": 8.3, "DD-PBE0": 8.1, "HISS": 7.5, "HSE06, relaxed": 8.2}, "range_in_decades": 0.9, "H's_rate_over_D's": 1.5}}}, {"hop": "H moves among the metals", "saddles_on_the_way": 5, "H_moves_Å": [6.88], "film's_change": {"furthest_move": "Ga by 1.10 Å", "move_over_0.5_Å": "1 Ga, 4 Zn and 5 O", "bonds_broken": "1 Ga–O and 5 Zn–O", "bonds_made": "1 In–O, 1 Ga–O and 3 Zn–O"}, "saddle": {"its_unstable_mode_moves_most": "H", "hydrogen": [{"nearest_O_Å": 2.38, "its_metals": "Zn at 1.51 Å (2 O)", "Bader_charge_e": -0.33}], "atoms_within_3.5_Å_of_the_moving_H_xyz": "H 0.00 0.00 0.00; Zn 1.02 -0.27 1.09; O -0.83 -1.98 -1.04; O -0.64 2.30 0.06; Ga -1.72 1.41 -1.10; O -2.75 0.32 0.05; Ga -2.45 -1.47 -0.40; In 0.03 -0.90 -2.82; In 0.79 -2.89 -0.14; O 1.54 -2.04 1.58; O -1.34 0.59 -2.68; O 1.99 0.95 2.20; O 3.05 0.45 -0.64; In -1.72 2.23 1.77; Zn 2.72 1.90 0.62", "imaginary_wavenumber_cm⁻¹": 117}, "end": {"hydrogen_is": "H on metal", "hydrogen": [{"nearest_O_Å": 2.35, "its_metals": "Zn at 1.62 Å (3 O), Zn at 1.84 Å (3 O)", "Bader_charge_e": -0.41}]}, "end_over_the_start_eV": {"r²SCAN": -0.3, "HSE06": -0.41, "DD-PBE0": -0.44, "HISS": -0.56}, "barrier_eV": {"r²SCAN": 0.88, "HSE06": 0.86, "DD-PBE0": 0.82, "HISS": 0.66, "HSE06, relaxed": 0.87}, "barrier's_range_across_methods": {"eV": 0.22, "percent_of_their_mean": 27}, "zero-point_change_eV": 0.08, "rates": {"100 °C": {"prefactor_THz": 0.42, "log10_of_the_rate_per_second": {"r²SCAN": -0.3, "HSE06": 0.0, "DD-PBE0": 0.6, "HISS": 2.7, "HSE06, relaxed": -0.2}, "range_in_decades": 3.0, "H's_rate_over_D's": 0.9}, "250 °C": {"prefactor_THz": 0.77, "log10_of_the_rate_per_second": {"r²SCAN": 3.4, "HSE06": 3.6, "DD-PBE0": 4.0, "HISS": 5.5, "HSE06, relaxed": 3.5}, "range_in_decades": 2.1, "H's_rate_over_D's": 0.9}, "400 °C": {"prefactor_THz": 1.0, "log10_of_the_rate_per_second": {"r²SCAN": 5.4, "HSE06": 5.6, "DD-PBE0": 5.9, "HISS": 7.0, "HSE06, relaxed": 5.5}, "range_in_decades": 1.7, "H's_rate_over_D's": 1.0}}, "notes": ["At the end, relaxing in HSE06 led to another structure, with a move of 1.0 Å, so that has no value."]}], "notes": ["It also shifts to and from a neighbouring place, over less than 0.2 eV and with too low a barrier back to count as a hop."]}], "note_on_the_runs": "A run of rough relaxations has up to four, with the time of all and the steps of the longest.", "run_times": ["rough r²SCAN relaxations of a search, in our DFT code, 27 runs (154 atoms): 268 to 625 s each on 8 vCPUs (AMD EPYC, Intel Xeon).", "rough r²SCAN bands, with their saddles and descents, in our DFT code, 34 runs (154 atoms): 145 to 2,178 s each on 8 vCPUs (AMD EPYC, Intel Xeon).", "r²SCAN saddle search and single point, in our DFT code, 4 runs (154 atoms): 262 to 409 s each on 8 vCPUs (AMD EPYC, Intel Xeon).", "single points in HSE06, DD-PBE0, HISS, with the search for lower states, in our DFT code, 6 runs (154 atoms): 34 to 48 s each on one H200.", "HSE06 saddle search and single point, in our DFT code, 3 runs (154 atoms): 22 to 26 s each on one H200.", "r²SCAN relaxation and single point, in our DFT code, 3 runs (154 atoms): 172 to 260 s each on 8 vCPUs (AMD EPYC).", "HSE06 relaxation and single point, in our DFT code, 3 runs (154 atoms): 22 to 27 s each on one H200.", "the whole cell's rough r²SCAN force constants, by finite differences, in our DFT code, 4 runs (154 atoms): 141 to 162 s each on one H200.", "single point with r²SCAN, then the RPA, in our DFT code, 2 runs (154 atoms): 67 to 72 s each on one H200."]}